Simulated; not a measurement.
{"series": "A free film of rutile (P4₂/mnm) TiO2 with (110) faces, 4 layers of cations thick, in a 2×1 cell, at its crystal's own lattice, with n × (HF taken up) on each face of the cell", "what_changes": "the number n", "about": "These values are gathered from the members' own records, and the series may have further members that aren't given here. A pair of members is compared in the methods that have both. The methods disagree on it if two put it in opposite orders, each by more than any stated margin, and it's otherwise too close to tell if one is within that margin. Signs are counted likewise. A percentage is null where the mean size is within the margin. Agreement between methods doesn't show that they're right.", "quantities": [{"quantity": "the mean surface energy of its two faces, against free HF at 0 K, in J/m²", "methods_and_checks": ["Single points, in VASP unless another code is named, on r²SCAN+rVV10 structures that the learned potential PET-MAD searched, at 0 K with static nuclei. One-shot HSE06 is HSE06's energy and levels on r²SCAN+rVV10's orbitals, without self-consistency. It hasn't been checked against measurements. A search with twice the effort, from another seed, found a lower form, by over 0.02 J/m², in 3 of 34 films with an ending or moved ions that keep their phase. The largest gain was 0.09 J/m², or 8% of their mean surface energy. The records give the forms so found, but a film with no such start may have missed as much."], "members": [{"member": "n = 2", "r²SCAN+rVV10": -0.349, "r²SCAN": -0.476, "PBEsol": -0.459, "LDA": -0.502, "one-shot HSE06": -0.448}, {"member": "n = 4", "note": "Some of its molecules are on no cation, and its levels depend on how those are turned, so they aren't compared.", "r²SCAN+rVV10": -0.914, "r²SCAN": -0.988, "PBEsol": -1.023, "LDA": -1.269, "one-shot HSE06": -0.877}], "agreement": {"margin": 0.02, "all methods": {"on_each_member's_sign": {"agree": 2, "disagree": 0}, "on_each_pair's_order": {"agree": 1, "disagree": 0}}, "r²SCAN against r²SCAN+rVV10": {"on_each_member's_sign": {"agree": 2, "disagree": 0}, "on_each_pair's_order": {"agree": 1, "disagree": 0}, "mean_difference": -0.1, "mean_absolute_difference_as_percent_of_the_mean_size": 15.9, "mean_absolute_difference_in_changes_between_members_as_percent_of_their_mean_size": 9.4}, "PBEsol against r²SCAN+rVV10": {"on_each_member's_sign": {"agree": 2, "disagree": 0}, "on_each_pair's_order": {"agree": 1, "disagree": 0}, "mean_difference": -0.109, "mean_absolute_difference_as_percent_of_the_mean_size": 17.3, "mean_absolute_difference_in_changes_between_members_as_percent_of_their_mean_size": 0.2}, "LDA against r²SCAN+rVV10": {"on_each_member's_sign": {"agree": 2, "disagree": 0}, "on_each_pair's_order": {"agree": 1, "disagree": 0}, "mean_difference": -0.254, "mean_absolute_difference_as_percent_of_the_mean_size": 40.2, "mean_absolute_difference_in_changes_between_members_as_percent_of_their_mean_size": 35.8}, "one-shot HSE06 against r²SCAN+rVV10": {"on_each_member's_sign": {"agree": 2, "disagree": 0}, "on_each_pair's_order": {"agree": 1, "disagree": 0}, "mean_difference": -0.031, "mean_absolute_difference_as_percent_of_the_mean_size": 10.8, "mean_absolute_difference_in_changes_between_members_as_percent_of_their_mean_size": 24.1}}}, {"quantity": "the film's energy over the compound's usual crystal, against free HF at 0 K, in meV per cation", "methods_and_checks": ["Single points, in VASP unless another code is named, on r²SCAN+rVV10 structures that the learned potential PET-MAD searched, at 0 K with static nuclei. One-shot HSE06 is HSE06's energy and levels on r²SCAN+rVV10's orbitals, without self-consistency. It hasn't been checked against measurements. A search with twice the effort, from another seed, found a lower form, by over 0.02 J/m², in 3 of 34 films with an ending or moved ions that keep their phase. The largest gain was 0.09 J/m², or 8% of their mean surface energy. The records give the forms so found, but a film with no such start may have missed as much."], "members": [{"member": "n = 2", "r²SCAN+rVV10": -104.2, "r²SCAN": -141.9, "PBEsol": -136.9, "LDA": -149.9, "one-shot HSE06": -133.8}, {"member": "n = 4", "note": "Some of its molecules are on no cation, and its levels depend on how those are turned, so they aren't compared.", "r²SCAN+rVV10": -272.8, "r²SCAN": -294.8, "PBEsol": -305.2, "LDA": -378.9, "one-shot HSE06": -261.8}], "agreement": {"margin": 3.0, "all methods": {"on_each_member's_sign": {"agree": 2, "disagree": 0}, "on_each_pair's_order": {"agree": 1, "disagree": 0}}, "r²SCAN against r²SCAN+rVV10": {"on_each_member's_sign": {"agree": 2, "disagree": 0}, "on_each_pair's_order": {"agree": 1, "disagree": 0}, "mean_difference": -29.9, "mean_absolute_difference_as_percent_of_the_mean_size": 15.8, "mean_absolute_difference_in_changes_between_members_as_percent_of_their_mean_size": 9.3}, "PBEsol against r²SCAN+rVV10": {"on_each_member's_sign": {"agree": 2, "disagree": 0}, "on_each_pair's_order": {"agree": 1, "disagree": 0}, "mean_difference": -32.5, "mean_absolute_difference_as_percent_of_the_mean_size": 17.3, "mean_absolute_difference_in_changes_between_members_as_percent_of_their_mean_size": 0.2}, "LDA against r²SCAN+rVV10": {"on_each_member's_sign": {"agree": 2, "disagree": 0}, "on_each_pair's_order": {"agree": 1, "disagree": 0}, "mean_difference": -75.9, "mean_absolute_difference_as_percent_of_the_mean_size": 40.3, "mean_absolute_difference_in_changes_between_members_as_percent_of_their_mean_size": 35.8}, "one-shot HSE06 against r²SCAN+rVV10": {"on_each_member's_sign": {"agree": 2, "disagree": 0}, "on_each_pair's_order": {"agree": 1, "disagree": 0}, "mean_difference": -9.3, "mean_absolute_difference_as_percent_of_the_mean_size": 10.8, "mean_absolute_difference_in_changes_between_members_as_percent_of_their_mean_size": 24.1}}}, {"quantity": "the energy of the change from the bare film, against free HF at 0 K, in eV for each (HF taken up)", "methods_and_checks": ["Single points, in VASP unless another code is named, on r²SCAN+rVV10 structures that the learned potential PET-MAD searched, at 0 K with static nuclei. One-shot HSE06 is HSE06's energy and levels on r²SCAN+rVV10's orbitals, without self-consistency. It hasn't been checked against measurements. A search with twice the effort, from another seed, found a lower form, by over 0.02 J/m², in 3 of 34 films with an ending or moved ions that keep their phase. The largest gain was 0.09 J/m², or 8% of their mean surface energy. The records give the forms so found, but a film with no such start may have missed as much."], "members": [{"member": "n = 2", "r²SCAN+rVV10": -1.412, "r²SCAN": -1.281, "PBEsol": -1.173, "LDA": -1.52, "one-shot HSE06": -1.088}, {"member": "n = 4", "note": "Some of its molecules are on no cation, and its levels depend on how those are turned, so they aren't compared.", "r²SCAN+rVV10": -1.043, "r²SCAN": -0.946, "PBEsol": -0.923, "LDA": -1.218, "one-shot HSE06": -0.8}], "agreement": {"margin": 0.03, "all methods": {"on_each_member's_sign": {"agree": 2, "disagree": 0}, "on_each_pair's_order": {"agree": 1, "disagree": 0}}, "r²SCAN against r²SCAN+rVV10": {"on_each_member's_sign": {"agree": 2, "disagree": 0}, "on_each_pair's_order": {"agree": 1, "disagree": 0}, "mean_difference": 0.114, "mean_absolute_difference_as_percent_of_the_mean_size": 9.3, "mean_absolute_difference_in_changes_between_members_as_percent_of_their_mean_size": 9.2}, "PBEsol against r²SCAN+rVV10": {"on_each_member's_sign": {"agree": 2, "disagree": 0}, "on_each_pair's_order": {"agree": 1, "disagree": 0}, "mean_difference": 0.179, "mean_absolute_difference_as_percent_of_the_mean_size": 14.6, "mean_absolute_difference_in_changes_between_members_as_percent_of_their_mean_size": 32.2}, "LDA against r²SCAN+rVV10": {"on_each_member's_sign": {"agree": 2, "disagree": 0}, "on_each_pair's_order": {"agree": 1, "disagree": 0}, "mean_difference": -0.142, "mean_absolute_difference_as_percent_of_the_mean_size": 11.5, "mean_absolute_difference_in_changes_between_members_as_percent_of_their_mean_size": 18.2}, "one-shot HSE06 against r²SCAN+rVV10": {"on_each_member's_sign": {"agree": 2, "disagree": 0}, "on_each_pair's_order": {"agree": 1, "disagree": 0}, "mean_difference": 0.283, "mean_absolute_difference_as_percent_of_the_mean_size": 23.1, "mean_absolute_difference_in_changes_between_members_as_percent_of_their_mean_size": 22.0}}}, {"quantity": "the mean surface stress, in N/m", "methods_and_checks": ["Single points, in VASP unless another code is named, on r²SCAN+rVV10 structures that the learned potential PET-MAD searched, at 0 K with static nuclei. One-shot HSE06 is HSE06's energy and levels on r²SCAN+rVV10's orbitals, without self-consistency. It hasn't been checked against measurements. A search with twice the effort, from another seed, found a lower form, by over 0.02 J/m², in 3 of 34 films with an ending or moved ions that keep their phase. The largest gain was 0.09 J/m², or 8% of their mean surface energy. The records give the forms so found, but a film with no such start may have missed as much."], "members": [{"member": "n = 2", "r²SCAN+rVV10": 0.5}, {"member": "n = 4", "note": "Some of its molecules are on no cation, and its levels depend on how those are turned, so they aren't compared.", "r²SCAN+rVV10": 0.49}]}]}